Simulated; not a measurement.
{"formula": "YAgS2", "space_group": "Pnma", "property": "Bader charges", "method": {"name": "r²SCAN, with Bader's analysis of the density", "program": "our DFT code", "known_error": "In our tests on over 100 crystals, our DFT code's and VASP's mean charges of an element differed by 0.01 e in the median, and by about 0.3 e at most, in perchlorates, where our DFT code's match a calculation with all the electrons."}, "notes": ["A Bader charge is not an oxidation state: in a salt it's usually smaller, and in an alloy it also counts how the atoms share the space.", "Our own script averages the atoms' charges, and gives any maximum of the density on a bond between two like atoms of a non-metal or metalloid to those atoms.", "The remaining notes are on the crystal's structure and ground state.", "r²SCAN puts Cu's and Ag's filled d levels too high, so such a compound's gap is typically 0.6 to 1.1 eV too narrow, and can close."], "values": {"mean_charges_e": {"Ag": 0.39, "Y": 2.06, "S": -1.23}, "mean_basin_volumes_Å3": {"Ag": 20.9, "Y": 14.5, "S": 27.9}}, "structure": {"cell": {"a": 13.459, "b": 4.059, "c": 6.684}, "sites": [["Ag", "4c", 0.0718, 0.25, 0.0792], ["Y", "4c", 0.363, 0.25, 0.0108], ["S", "4c", 0.0369, 0.25, 0.713], ["S", "4c", 0.2205, 0.25, 0.301]], "relaxed_in": "r²SCAN", "starting_structure": "a guess, made by putting other elements into another crystal's structure, and relaxing or resizing it with learned potentials"}, "ground_state": {"method": "r²SCAN", "program": "our DFT code", "energy_above_hull_meV_per_atom": 0, "magnetic_order": "none"}, "run_times": {"this_property": ["Our DFT code, r²SCAN single point with Bader charges (16 atoms, 96 k-points): 25 s on 4 vCPUs (AMD EPYC)."]}}